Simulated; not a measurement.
{"series": "Clusters of 3 atoms on Ru(0001)", "what_changes": "the metal", "about": "These values are gathered from the members' own records, and the series may have further members that aren't given here. A pair of members is compared in the methods that have both. The methods disagree on it if two put it in opposite orders, each by more than any stated margin, and it's otherwise too close to tell if one is within that margin. Signs are counted likewise. A percentage is null where the mean size is within the margin. Agreement between methods doesn't show that they're right.", "quantities": [{"quantity": "heaped less flat, for the whole cluster (positive if flat is lower), in eV", "methods_and_checks": ["Slab DFT in our DFT code, on the lowest flat and heaped clusters that a search with learned potentials and DFT found. Each semilocal method relaxed those, and any hybrid's or VASP's values are single points. A positive binding is a gain. One that breaks or much stretches a bond of the slab counts as reacted, and is used only where no other was found, or where most clusters react. A cluster is heaped if an atom sits on top of others, or stands over 1.2 Å above one and clearly further from the slab, so an upright one counts. Any other is called flat, and can be tilted, puckered or even three-dimensional. Either may be a saddle. This method missed our own marks against measurements. In r²SCAN+rVV10, dimers' binding on metals had a median error of 47% (0.09 eV; always guessing the measured median gives 34%), too strong in 6 of 14, with the right sign in 10 of 11 changes over 0.1 eV. Lone atoms' binding, nearly all on metals, had a median error of 26% (0.53 eV; always guessing the measured median gives 15%), too strong in 21 of 26, with the right sign in 48 of 62 changes over 0.1 eV. Whether the flat cluster of six is the lower gave the observed wetting in 50 of 59 pairs, and wrongly said 'wets' in 9 and 'does not wet' in 0, while guessing that metals alone are wetted gets 50. No nitride, silica or passivated face was among these. The search can miss a form's lowest cluster, and the slab, its mesh or a sheet's cell can be too small. A search of twice the effort from another seed, on 25 random pairs whose surface mostly stays intact, ended over 0.1 eV lower for 8 of 129 structures and as much higher for 1 (by at most 1.2 eV, or 11% of that one's binding against free atoms). It found 6 forms that the first hadn't, and missed 3. With a denser mesh (and a metal one layer thicker) or a wider sheet, the binding per atom of 12 clusters of four against free atoms moved by at most 0.09 eV (2%). Heaped less flat moved by at most 0.11 eV (10% of its mean size), but for one case whose new search missed the lowest heap, by 2.0 eV."], "members": [{"member": "Ag", "note": "Its own record lists doubts.", "r²SCAN+rVV10": 1.46, "RPBE": 0.97, "PBEsol": 1.4}, {"member": "Au", "note": "Its own record lists doubts.", "r²SCAN+rVV10": 1.21, "RPBE": 0.79, "PBEsol": 1.13}, {"member": "Cu", "note": "Its own record lists doubts.", "r²SCAN+rVV10": 1.7, "RPBE": 1.25, "PBEsol": 1.68}, {"member": "Ir", "r²SCAN+rVV10": 1.8, "RPBE": 1.39, "PBEsol": 1.77}, {"member": "Pt", "note": "Its own record lists doubts.", "r²SCAN+rVV10": 2.0, "RPBE": 1.57, "PBEsol": 1.96}, {"member": "Rh", "r²SCAN+rVV10": 2.39, "RPBE": 1.96}], "agreement": {"margin": 0.05, "all methods": {"on_each_member's_sign": {"agree": 6, "disagree": 0}, "on_each_pair's_order": {"agree": 15, "disagree": 0}}, "RPBE against r²SCAN+rVV10": {"on_each_member's_sign": {"agree": 6, "disagree": 0}, "on_each_pair's_order": {"agree": 15, "disagree": 0}, "mean_difference": -0.438, "mean_absolute_difference_as_percent_of_the_mean_size": 24.9, "mean_absolute_difference_in_changes_between_members_as_percent_of_their_mean_size": 6.4}, "PBEsol against r²SCAN+rVV10": {"on_each_member's_sign": {"agree": 5, "disagree": 0}, "on_each_pair's_order": {"agree": 10, "disagree": 0}, "mean_difference": -0.046, "mean_absolute_difference_as_percent_of_the_mean_size": 2.8, "mean_absolute_difference_in_changes_between_members_as_percent_of_their_mean_size": 7.8}}}, {"quantity": "binding per atom, against lone adatoms, in eV", "methods_and_checks": ["Slab DFT in our DFT code, on the lowest flat and heaped clusters that a search with learned potentials and DFT found. Each semilocal method relaxed those, and any hybrid's or VASP's values are single points. A positive binding is a gain. One that breaks or much stretches a bond of the slab counts as reacted, and is used only where no other was found, or where most clusters react. A cluster is heaped if an atom sits on top of others, or stands over 1.2 Å above one and clearly further from the slab, so an upright one counts. Any other is called flat, and can be tilted, puckered or even three-dimensional. Either may be a saddle. This method missed our own marks against measurements. In r²SCAN+rVV10, dimers' binding on metals had a median error of 47% (0.09 eV; always guessing the measured median gives 34%), too strong in 6 of 14, with the right sign in 10 of 11 changes over 0.1 eV. Lone atoms' binding, nearly all on metals, had a median error of 26% (0.53 eV; always guessing the measured median gives 15%), too strong in 21 of 26, with the right sign in 48 of 62 changes over 0.1 eV. Whether the flat cluster of six is the lower gave the observed wetting in 50 of 59 pairs, and wrongly said 'wets' in 9 and 'does not wet' in 0, while guessing that metals alone are wetted gets 50. No nitride, silica or passivated face was among these. The search can miss a form's lowest cluster, and the slab, its mesh or a sheet's cell can be too small. A search of twice the effort from another seed, on 25 random pairs whose surface mostly stays intact, ended over 0.1 eV lower for 8 of 129 structures and as much higher for 1 (by at most 1.2 eV, or 11% of that one's binding against free atoms). It found 6 forms that the first hadn't, and missed 3. With a denser mesh (and a metal one layer thicker) or a wider sheet, the binding per atom of 12 clusters of four against free atoms moved by at most 0.09 eV (2%). Heaped less flat moved by at most 0.11 eV (10% of its mean size), but for one case whose new search missed the lowest heap, by 2.0 eV."], "members": [{"member": "Ag", "note": "Its own record lists doubts.", "r²SCAN+rVV10": 0.12, "RPBE": 0.03, "PBEsol": 0.12}, {"member": "Al", "note": "Its own record lists doubts.", "r²SCAN+rVV10": 0.16, "RPBE": 0.16, "PBEsol": 0.17}, {"member": "Au", "note": "Its own record lists doubts.", "r²SCAN+rVV10": 0.11, "RPBE": 0.02, "PBEsol": 0.12}, {"member": "Bi", "r²SCAN+rVV10": 0.06, "RPBE": 0.04, "PBEsol": 0.07}, {"member": "Co", "r²SCAN+rVV10": 0.26, "RPBE": 0.25}, {"member": "Cu", "note": "Its own record lists doubts.", "r²SCAN+rVV10": 0.21, "RPBE": 0.14, "PBEsol": 0.21}, {"member": "Fe", "r²SCAN+rVV10": 0.11, "RPBE": 0.1}, {"member": "In", "note": "Its own record lists doubts.", "r²SCAN+rVV10": 0.11, "RPBE": 0.04, "PBEsol": 0.11}, {"member": "Ir", "r²SCAN+rVV10": 0.37, "RPBE": 0.29, "PBEsol": 0.4}, {"member": "Mg", "note": "Its heaped form is an upright chain, and not a compact mound. Its own record lists doubts.", "r²SCAN+rVV10": -0.09, "RPBE": -0.05, "PBEsol": -0.1}, {"member": "Mn", "r²SCAN+rVV10": 0.07, "RPBE": 0.1, "PBEsol": 0.15}, {"member": "Mo", "r²SCAN+rVV10": -0.02, "RPBE": 0.0, "PBEsol": 0.05}, {"member": "Nb", "note": "Its own record lists doubts.", "r²SCAN+rVV10": -0.1, "RPBE": -0.07, "PBEsol": -0.08}, {"member": "Ni", "r²SCAN+rVV10": 0.26, "RPBE": 0.2}, {"member": "Pd", "note": "Its own record lists doubts.", "r²SCAN+rVV10": 0.22, "RPBE": 0.13, "PBEsol": 0.24}, {"member": "Pt", "note": "Its own record lists doubts.", "r²SCAN+rVV10": 0.28, "RPBE": 0.2, "PBEsol": 0.31}, {"member": "Rh", "r²SCAN+rVV10": 0.29, "RPBE": 0.22, "PBEsol": 0.33}, {"member": "Ru", "r²SCAN+rVV10": 0.33, "RPBE": 0.3, "PBEsol": 0.41}, {"member": "Sb", "r²SCAN+rVV10": 0.04, "RPBE": 0.03, "PBEsol": 0.07}, {"member": "Sn", "note": "Its own record lists doubts.", "r²SCAN+rVV10": 0.14, "RPBE": 0.12, "PBEsol": 0.17}, {"member": "Ta", "r²SCAN+rVV10": -0.09, "RPBE": -0.08, "PBEsol": -0.08}, {"member": "Ti", "r²SCAN+rVV10": -0.05, "RPBE": -0.03, "PBEsol": -0.05}, {"member": "W", "r²SCAN+rVV10": -0.02, "RPBE": -0.03, "PBEsol": 0.02}, {"member": "Zn", "note": "Its own record lists doubts.", "r²SCAN+rVV10": 0.06, "RPBE": 0.01, "PBEsol": 0.06}], "agreement": {"margin": 0.04, "RPBE against r²SCAN+rVV10": {"on_each_member's_sign": {"agree": 15, "disagree": 0, "too_close_to_tell": 9}, "on_each_pair's_order": {"agree": 203, "disagree": 1, "too_close_to_tell": 72}, "mean_difference": -0.0296, "mean_absolute_difference_as_percent_of_the_mean_size": 28.3, "mean_absolute_difference_in_changes_between_members_as_percent_of_their_mean_size": 31.2}, "PBEsol against r²SCAN+rVV10": {"on_each_member's_sign": {"agree": 18, "disagree": 0, "too_close_to_tell": 3}, "on_each_pair's_order": {"agree": 170, "disagree": 0, "too_close_to_tell": 40}, "mean_difference": 0.0238, "mean_absolute_difference_as_percent_of_the_mean_size": 17.7, "mean_absolute_difference_in_changes_between_members_as_percent_of_their_mean_size": 17.6}}}, {"quantity": "energy per atom over the bulk metal, in eV", "methods_and_checks": ["Slab DFT in our DFT code, on the lowest flat and heaped clusters that a search with learned potentials and DFT found. Each semilocal method relaxed those, and any hybrid's or VASP's values are single points. A positive binding is a gain. One that breaks or much stretches a bond of the slab counts as reacted, and is used only where no other was found, or where most clusters react. A cluster is heaped if an atom sits on top of others, or stands over 1.2 Å above one and clearly further from the slab, so an upright one counts. Any other is called flat, and can be tilted, puckered or even three-dimensional. Either may be a saddle. This method missed our own marks against measurements. In r²SCAN+rVV10, dimers' binding on metals had a median error of 47% (0.09 eV; always guessing the measured median gives 34%), too strong in 6 of 14, with the right sign in 10 of 11 changes over 0.1 eV. Lone atoms' binding, nearly all on metals, had a median error of 26% (0.53 eV; always guessing the measured median gives 15%), too strong in 21 of 26, with the right sign in 48 of 62 changes over 0.1 eV. Whether the flat cluster of six is the lower gave the observed wetting in 50 of 59 pairs, and wrongly said 'wets' in 9 and 'does not wet' in 0, while guessing that metals alone are wetted gets 50. No nitride, silica or passivated face was among these. The search can miss a form's lowest cluster, and the slab, its mesh or a sheet's cell can be too small. A search of twice the effort from another seed, on 25 random pairs whose surface mostly stays intact, ended over 0.1 eV lower for 8 of 129 structures and as much higher for 1 (by at most 1.2 eV, or 11% of that one's binding against free atoms). It found 6 forms that the first hadn't, and missed 3. With a denser mesh (and a metal one layer thicker) or a wider sheet, the binding per atom of 12 clusters of four against free atoms moved by at most 0.09 eV (2%). Heaped less flat moved by at most 0.11 eV (10% of its mean size), but for one case whose new search missed the lowest heap, by 2.0 eV."], "members": [{"member": "Ag", "note": "Its own record lists doubts.", "r²SCAN+rVV10": 0.04, "RPBE": -0.16, "PBEsol": 0.01}, {"member": "Al", "note": "Its own record lists doubts.", "r²SCAN+rVV10": -0.92, "RPBE": -0.74, "PBEsol": -0.86}, {"member": "Au", "note": "Its own record lists doubts.", "r²SCAN+rVV10": -0.05, "RPBE": -0.31, "PBEsol": -0.07}, {"member": "Co", "r²SCAN+rVV10": 0.61, "RPBE": 0.56}, {"member": "Cu", "note": "Its own record lists doubts.", "r²SCAN+rVV10": 0.28, "RPBE": 0.11, "PBEsol": 0.25}, {"member": "Fe", "r²SCAN+rVV10": 0.41, "RPBE": 0.43}, {"member": "Ir", "r²SCAN+rVV10": 1.08, "RPBE": 0.81, "PBEsol": 1.1}, {"member": "Mg", "note": "Its heaped form is an upright chain, and not a compact mound. Its own record lists doubts.", "r²SCAN+rVV10": -0.79, "RPBE": -0.59, "PBEsol": -0.78}, {"member": "Mo", "r²SCAN+rVV10": 0.96, "RPBE": 0.85, "PBEsol": 0.97}, {"member": "Nb", "note": "Its own record lists doubts.", "r²SCAN+rVV10": 0.0, "RPBE": 0.07, "PBEsol": 0.13}, {"member": "Ni", "r²SCAN+rVV10": 0.55, "RPBE": 0.33}, {"member": "Pd", "note": "Its own record lists doubts.", "r²SCAN+rVV10": 0.12, "RPBE": -0.11, "PBEsol": 0.1}, {"member": "Pt", "note": "Its own record lists doubts.", "r²SCAN+rVV10": 0.25, "RPBE": -0.01, "PBEsol": 0.27}, {"member": "Rh", "r²SCAN+rVV10": 0.59, "RPBE": 0.4, "PBEsol": 0.63}, {"member": "Ru", "r²SCAN+rVV10": 1.08, "RPBE": 0.89, "PBEsol": 1.11}, {"member": "Ta", "r²SCAN+rVV10": 0.34, "RPBE": 0.34, "PBEsol": 0.39}, {"member": "Ti", "r²SCAN+rVV10": -0.95, "RPBE": -0.77, "PBEsol": -0.86}, {"member": "W", "r²SCAN+rVV10": 1.54, "RPBE": 1.37, "PBEsol": 1.47}, {"member": "Zn", "note": "Its own record lists doubts.", "r²SCAN+rVV10": -0.45, "RPBE": -0.49, "PBEsol": -0.45}], "agreement": {"margin": 0.04, "RPBE against r²SCAN+rVV10": {"on_each_member's_sign": {"agree": 15, "disagree": 1, "too_close_to_tell": 3}, "on_each_pair's_order": {"agree": 157, "disagree": 3, "too_close_to_tell": 11}, "mean_difference": -0.09, "mean_absolute_difference_as_percent_of_the_mean_size": 27.3, "mean_absolute_difference_in_changes_between_members_as_percent_of_their_mean_size": 22.7}, "PBEsol against r²SCAN+rVV10": {"on_each_member's_sign": {"agree": 14, "disagree": 0, "too_close_to_tell": 2}, "on_each_pair's_order": {"agree": 115, "disagree": 0, "too_close_to_tell": 5}, "mean_difference": 0.0181, "mean_absolute_difference_as_percent_of_the_mean_size": 6.7, "mean_absolute_difference_in_changes_between_members_as_percent_of_their_mean_size": 6.6}}}]}